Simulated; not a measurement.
{"material": "F-43m InP(111)B on Fddd RuGa₂(001)", "family": "junctions of semiconductors and insulators", "design": {"substrate": "RuGa2", "film": "InP", "fit": 1}, "method": "One abrupt interface between two stoichiometric slabs in vacuum, at 0 K, with the film strained to the substrate. Indices are on the axes of each space group's standard setting. Each crystal was relaxed beforehand in r²SCAN+rVV10 in VASP. The learned potential PET-MAD ranked its faces and endings, and with D3 chose the arrangement, and but for magnetic metals and some other magnets set the film's thinning and inner displacements and each slab's far face, which DFT holds as they are. r²SCAN+rVV10 in our DFT code (PAW, 480 eV, dipole correction) relaxed up to 6 Å on each side of the interface, and the same atoms of each slab alone, for up to three pairs of endings. The values are those of the pair with the highest work of separation less the cost of its two cuts, which is the potential's less what the bare slabs gain in DFT. Band edges are those of the unstrained bulk crystals in HSE06, plus any spin–orbit shift from r²SCAN in VASP, lined up by the atoms' potentials in each slab's middle, and followed to the interface along any field there.", "check_against_measurements": {"summary": "The valence offsets were compared with published measurements on 103 pairs, whatever face was measured, and the conduction offsets on 40, many of them derived from measured gaps. They were 0.91 and 0.93 eV off (root mean square). Half of the valence offsets were within 0.38 eV, but 19 missed by over 1 eV, and the worst by 3.9 eV. Sorted afterwards, those with a face that is said to be made neutral by a partly filled plane, or with a warning of a field, did no better than predicting no change, and those with a gap of over 6 eV were about 1.2 eV off. The work and the dipole are unchecked. About a fifth of the library was added after this comparison: most of its magnets, ordered alloys and semimetals, every crystal of over 24 atoms, and those with Pr, Nd or a noble gas.", "properties": {"valence offset": {"bar": "missed, with a mean error in a change of 0.92 eV, against a bar of 0.35 and 1.76 for predicting no change", "least_change_taken_as_resolved": "0.95 eV"}, "conduction offset": {"bar": "missed, with a mean error in a change of 0.70 eV, against a bar of 0.35 and 1.42 for predicting no change", "least_change_taken_as_resolved": "0.95 eV"}}}, "known_limit": "Our DFT code often warns that a k-mesh, which is shifted off Γ, lacks the crystal's symmetry. For 107 bulk crystals with that warning, the HSE06 gaps were within 0.1 eV of VASP's. Its effect on the slabs is untested.", "warnings": ["Nothing tests whether the two crystals would react, or whether this interface could be grown. Other faces, endings or oxygen contents can give very different values."], "caution": "Some of these results are doubtful; see the notes after them.", "substrate": {"formula": "RuGa2", "space_group": "Fddd", "lattice_lengths_A": [4.714, 8.158, 8.668], "face": "(001)", "cells_in_the_ending": 1, "outer_planes_before_relaxing": "RuGa₂, RuGa₂ at 2.2 Å", "hse06_gap_eV": 0.59, "r2scan_rvv10_gap_without_spin_orbit_coupling_eV": 0.28, "spin_orbit_coupling_included": true, "bare_ionisation_energy_eV": 4.25, "bare_electron_affinity_eV": 3.66}, "film": {"formula": "InP", "space_group": "F-43m", "lattice_lengths_A": [5.886, 5.886, 5.886], "face": "(111)B", "cells_in_the_ending": 4, "outer_planes_before_relaxing": "P₃, In₄ at 0.8 Å", "note": "The lattice lengths are the unstrained crystal's, and the bare levels the strained film's.", "hse06_gap_eV": 1.38, "r2scan_rvv10_gap_without_spin_orbit_coupling_eV": 1.06, "spin_orbit_coupling_included": true, "bare_ionisation_energy_eV": 6.36, "bare_electron_affinity_eV": 4.98}, "fit": "4 cells of InP(111)B on 3 of RuGa₂(001), with [1-10] along [010], in 57.7 Å² and 155 atoms; the film is strained by −1.9% and −2.0% in the plane and +1.3% along its normal", "values": {"valence_offset_eV": -0.76, "conduction_offset_eV": 0.04, "work_of_separation_J_per_m2": 1.85, "shortest_distance_across_A": 2.41, "interface_dipole_eV": 1.35, "alignment": "between types I and II, as the two conduction edges are nearly level"}, "standard_errors": {}, "definitions": {"valence_offset_eV": "The film's valence edge less the substrate's.", "conduction_offset_eV": "The film's conduction edge less the substrate's.", "work_of_separation_J_per_m2": "The energy to part the interface into two relaxed slabs, with the film still strained.", "shortest_distance_across_A": "The shortest distance between an atom of the substrate and one of the film.", "interface_dipole_eV": "How far joining raises the film's levels against the substrate's, from where a common vacuum level puts them."}, "search": ["the learned potential PET-MAD, with D3's dispersion, relaxed 32 placings of 2 pairs of endings, and has a work of separation of 1.95 J/m² for this one", "RuGa₂ ends, before relaxing and in one cell of its face, in RuGa₂, RuGa₂ at 2.2 Å", "InP(111)B is made neutral by a partly filled outer plane, and ends, before relaxing and in 4 cells of its face, in P₃, In₄ at 0.8 Å"], "other_endings": ["in the same DFT with InP ending in In, P₄ at 2.5 Å, which ranks 0.15 J/m² behind: valence offset −0.93 eV, conduction offset −0.13 eV, dipole −0.19 eV and work of separation 1.57 J/m² (its joined cell's furthest atom, of Ga, moved 2.57 Å; less sure, for states deep in a bare slab's gap, a rearranged joined cell and a rearranged bare slab)"], "bonding": "shortest distance across 2.41 Å (P–Ru, the film's atom first); contacts within 1.17 times their covalent radii and 0.7 Å of both atoms' shortest: P–Ru 5.2 per nm² at 2.41–2.51 Å, P–Ga 5.2 per nm² at 2.47–2.63 Å, In–Ga 5.2 per nm² at 2.97–3.04 Å, In–Ru 3.5 per nm² at 2.98–3.12 Å", "structure": {"cell_A": [[7.063, 4.082, 0.0], [-7.07, 4.082, 0.0], [0.0, 0.0, 60.48]], "symbols": "Ru Ga Ga Ru Ga Ga Ru Ga Ga Ru Ga Ga Ru Ga Ga Ru Ga Ga Ru Ga Ga Ru Ga Ga Ru Ga Ga Ru Ga Ga Ru Ga Ga Ru Ga Ga Ru Ga Ga Ru Ga Ga Ru Ga Ga Ru Ga Ga Ru Ga Ga Ru Ga Ga Ru Ga Ga Ru Ga Ga Ru Ga Ga Ru Ga Ga Ru Ga Ga Ru Ga Ga Ru Ga Ga Ru Ga Ga Ru Ga Ga Ru Ga Ga Ru Ga Ga Ru Ga Ga Ru Ga Ga Ru Ga Ga Ru Ga Ga P In In In In P P P P In In In In P P P P In In In In P P P P In In In In P P P P In In In In P P P P In In In In P P P P In In In In P P P", "substrate_atoms": 99, "positions_from_the_learned_potential_A": [[-1.19, 6.12, 6.94], [1.21, 4.74, 6.72], [1.13, 7.5, 6.72], [-2.36, 4.08, 9.07], [-0.01, 5.42, 8.99], [-4.72, 2.75, 8.99], [-0.0, 4.08, 11.21], [0.02, 6.8, 11.18], [2.33, 5.44, 11.18], [1.17, 6.12, 13.35], [-3.55, 3.39, 13.35], [-1.16, 4.77, 13.35], [-1.18, 6.12, 15.52], [1.19, 4.77, 15.52], [1.15, 7.47, 15.52], [-2.36, 4.08, 17.68], [-0.02, 5.43, 17.68], [-4.7, 2.73, 17.68], [-0.0, 4.08, 19.85], [0.01, 6.81, 19.85], [2.33, 5.43, 19.85], [1.17, 6.12, 22.02], [-3.55, 3.39, 22.02], [-1.16, 4.77, 22.02], [-1.19, 6.12, 24.16], [1.21, 4.78, 24.16], [1.16, 7.47, 24.18], [-2.35, 4.06, 26.33], [-0.02, 5.41, 26.31], [-4.7, 2.72, 26.36], [0.02, 4.09, 28.47], [0.03, 6.82, 28.48], [2.41, 5.45, 28.57], [1.17, 2.04, 6.94], [-3.5, 4.74, 6.72], [3.49, 3.42, 6.72], [-0.01, 8.16, 9.07], [-4.72, 5.42, 8.99], [4.7, 2.75, 8.99], [-4.72, 4.08, 11.21], [2.38, 2.72, 11.18], [-2.38, 5.44, 11.18], [3.53, 2.04, 13.35], [5.87, 3.39, 13.35], [1.19, 0.69, 13.35], [1.18, 2.04, 15.52], [-3.52, 4.77, 15.52], [3.51, 3.39, 15.52], [0.0, 0.0, 17.68], [2.34, 1.35, 17.68], [4.73, 2.73, 17.68], [-4.71, 4.08, 19.85], [2.37, 2.73, 19.85], [-2.38, 5.43, 19.85], [3.53, 2.04, 22.02], [5.87, 3.39, 22.02], [1.19, 0.69, 22.02], [1.18, 2.04, 24.16], [-3.5, 4.77, 24.17], [3.52, 3.39, 24.18], [-0.01, 0.01, 26.31], [-4.73, 5.39, 26.32], [-2.34, 6.8, 26.34], [-4.71, 4.11, 28.49], [2.35, 2.71, 28.46], [-2.29, 5.38, 28.56], [3.52, 6.12, 6.94], [5.92, 4.74, 6.72], [-1.22, 3.42, 6.72], [2.35, 4.08, 9.07], [4.7, 5.42, 8.99], [-0.01, 2.75, 8.99], [4.71, 4.08, 11.21], [-2.34, 2.72, 11.18], [-0.02, 1.36, 11.18], [-1.18, 2.04, 13.35], [1.16, 3.39, 13.35], [3.55, 4.77, 13.35], [-3.53, 2.04, 15.52], [-1.16, 0.69, 15.52], [-1.2, 3.39, 15.52], [2.35, 4.08, 17.68], [4.69, 5.43, 17.68], [0.02, 2.73, 17.68], [4.71, 4.08, 19.85], [-2.34, 2.73, 19.85], [-0.02, 1.35, 19.85], [-1.18, 2.04, 22.02], [1.16, 3.39, 22.02], [3.55, 4.77, 22.02], [-3.53, 2.05, 24.16], [-1.17, 0.69, 24.18], [-1.19, 3.38, 24.18], [2.37, 4.1, 26.31], [-2.38, 1.39, 26.36], [0.05, 2.72, 26.35], [4.68, 4.02, 28.46], [-2.38, 2.77, 28.69], [-0.13, 1.34, 28.53], [2.35, 2.64, 53.76], [-0.01, 6.73, 51.25], [-3.65, 4.88, 52.16], [0.22, 2.64, 52.16], [3.42, 4.49, 52.16], [-2.36, 2.64, 51.53], [1.2, 4.65, 50.92], [-2.41, 6.72, 50.91], [-5.87, 4.73, 50.91], [1.17, 4.69, 48.4], [-2.36, 2.65, 48.72], [-5.9, 4.69, 48.4], [-2.37, 6.73, 48.4], [5.88, 4.69, 47.59], [2.35, 2.65, 47.59], [-1.19, 4.69, 47.59], [2.34, 6.73, 47.59], [2.35, 2.65, 45.04], [5.88, 4.69, 45.04], [2.34, 6.73, 45.04], [-1.19, 4.69, 45.04], [-0.01, 6.73, 44.14], [-3.54, 4.69, 44.14], [-0.01, 2.65, 44.14], [3.52, 4.69, 44.14], [-3.54, 4.69, 41.6], [-0.01, 6.73, 41.6], [3.52, 4.69, 41.6], [-0.01, 2.65, 41.6], [1.17, 4.69, 40.7], [-2.36, 2.65, 40.7], [-5.9, 4.69, 40.7], [-2.37, 6.73, 40.7], [-2.36, 2.65, 38.16], [1.17, 4.69, 38.16], [-2.37, 6.73, 38.16], [-5.9, 4.69, 38.16], [2.35, 2.65, 37.26], [5.88, 4.69, 37.26], [2.34, 6.73, 37.26], [-1.19, 4.69, 37.26], [5.83, 4.74, 34.74], [2.33, 2.64, 34.66], [-1.23, 4.63, 34.73], [2.4, 6.72, 34.73], [-3.54, 4.67, 33.72], [-0.02, 6.73, 34.09], [3.52, 4.7, 33.75], [-0.03, 2.64, 33.75], [-0.0, 6.64, 31.62], [-3.48, 4.51, 31.12], [-0.42, 2.65, 31.16], [3.77, 5.06, 31.17], [1.15, 4.64, 30.59], [-2.29, 6.83, 30.57], [-5.99, 4.58, 30.54]], "relaxed_positions_A": [[-1.19, 6.12, 6.94], [1.21, 4.74, 6.72], [1.13, 7.5, 6.72], [-2.36, 4.08, 9.07], [-0.01, 5.42, 8.99], [-4.72, 2.75, 8.99], [-0.0, 4.08, 11.21], [0.02, 6.8, 11.18], [2.33, 5.44, 11.18], [1.17, 6.12, 13.35], [-3.55, 3.39, 13.35], [-1.16, 4.77, 13.35], [-1.18, 6.12, 15.52], [1.19, 4.77, 15.52], [1.15, 7.47, 15.52], [-2.36, 4.08, 17.68], [-0.02, 5.43, 17.68], [-4.7, 2.73, 17.68], [-0.0, 4.08, 19.85], [0.01, 6.81, 19.85], [2.33, 5.43, 19.85], [1.17, 6.12, 22.02], [-3.55, 3.39, 22.02], [-1.16, 4.77, 22.02], [-1.18, 6.12, 24.18], [1.2, 4.77, 24.17], [1.17, 7.47, 24.19], [-2.35, 4.06, 26.36], [-0.01, 5.4, 26.33], [-4.69, 2.7, 26.38], [0.03, 4.09, 28.52], [0.07, 6.83, 28.49], [2.4, 5.42, 28.62], [1.17, 2.04, 6.94], [-3.5, 4.74, 6.72], [3.49, 3.42, 6.72], [-0.01, 8.16, 9.07], [-4.72, 5.42, 8.99], [4.7, 2.75, 8.99], [-4.72, 4.08, 11.21], [2.38, 2.72, 11.18], [-2.38, 5.44, 11.18], [3.53, 2.04, 13.35], [5.87, 3.39, 13.35], [1.19, 0.69, 13.35], [1.18, 2.04, 15.52], [-3.52, 4.77, 15.52], [3.51, 3.39, 15.52], [0.0, 0.0, 17.68], [2.34, 1.35, 17.68], [4.73, 2.73, 17.68], [-4.71, 4.08, 19.85], [2.37, 2.73, 19.85], [-2.38, 5.43, 19.85], [3.53, 2.04, 22.02], [5.87, 3.39, 22.02], [1.19, 0.69, 22.02], [1.18, 2.04, 24.18], [-3.5, 4.76, 24.18], [3.52, 3.39, 24.18], [0.0, 0.0, 26.33], [-4.73, 5.38, 26.33], [-2.35, 6.78, 26.34], [-4.67, 4.11, 28.52], [2.36, 2.71, 28.47], [-2.27, 5.36, 28.6], [3.52, 6.12, 6.94], [5.92, 4.74, 6.72], [-1.22, 3.42, 6.72], [2.35, 4.08, 9.07], [4.7, 5.42, 8.99], [-0.01, 2.75, 8.99], [4.71, 4.08, 11.21], [-2.34, 2.72, 11.18], [-0.02, 1.36, 11.18], [-1.18, 2.04, 13.35], [1.16, 3.39, 13.35], [3.55, 4.77, 13.35], [-3.53, 2.04, 15.52], [-1.16, 0.69, 15.52], [-1.2, 3.39, 15.52], [2.35, 4.08, 17.68], [4.69, 5.43, 17.68], [0.02, 2.73, 17.68], [4.71, 4.08, 19.85], [-2.34, 2.73, 19.85], [-0.02, 1.35, 19.85], [-1.18, 2.04, 22.02], [1.16, 3.39, 22.02], [3.55, 4.77, 22.02], [-3.53, 2.04, 24.18], [-1.17, 0.69, 24.18], [-1.18, 3.38, 24.19], [2.36, 4.1, 26.33], [-2.37, 1.36, 26.38], [0.04, 2.71, 26.38], [4.7, 3.95, 28.49], [-2.37, 2.77, 28.67], [-0.13, 1.32, 28.57], [2.32, 2.65, 53.85], [-0.04, 6.74, 51.34], [-3.68, 4.89, 52.26], [0.19, 2.65, 52.25], [3.39, 4.5, 52.25], [-2.39, 2.66, 51.63], [1.17, 4.66, 51.01], [-2.44, 6.74, 51.01], [-5.9, 4.74, 51.01], [1.14, 4.7, 48.5], [-2.39, 2.66, 48.81], [-5.93, 4.7, 48.49], [-2.4, 6.74, 48.49], [5.85, 4.7, 47.68], [2.32, 2.66, 47.68], [-1.22, 4.7, 47.68], [2.31, 6.74, 47.68], [2.32, 2.66, 45.14], [5.85, 4.7, 45.14], [2.31, 6.74, 45.14], [-1.22, 4.7, 45.14], [-0.04, 6.74, 44.24], [-3.57, 4.7, 44.24], [-0.04, 2.66, 44.24], [3.49, 4.7, 44.24], [-3.57, 4.7, 41.69], [-0.04, 6.74, 41.69], [3.49, 4.7, 41.69], [-0.04, 2.66, 41.69], [1.14, 4.7, 40.8], [-2.39, 2.66, 40.8], [-5.93, 4.7, 40.8], [-2.4, 6.74, 40.8], [-2.39, 2.66, 38.25], [1.14, 4.7, 38.25], [-2.4, 6.74, 38.25], [-5.93, 4.7, 38.25], [2.32, 2.66, 37.36], [5.85, 4.7, 37.36], [2.31, 6.74, 37.36], [-1.22, 4.7, 37.36], [5.79, 4.76, 34.82], [2.3, 2.64, 34.74], [-1.23, 4.64, 34.82], [2.37, 6.76, 34.83], [-3.55, 4.69, 33.8], [-0.04, 6.75, 34.16], [3.47, 4.72, 33.87], [-0.06, 2.65, 33.81], [-0.03, 6.59, 31.7], [-3.59, 4.78, 31.21], [-0.55, 2.62, 31.21], [3.77, 5.22, 31.33], [1.15, 4.57, 30.68], [-2.31, 6.99, 30.66], [-6.03, 4.54, 30.58]], "largest_force_eV_per_A": 0.054}, "notes_on_the_results": {"warnings": ["Alone, the slab of RuGa₂ has states deep in its gap, as a face that isn't fully reconstructed does. Its bare levels, the dipole and the work may therefore be far from a real surface's.", "Alone, the slab of InP has states deep in its gap, as a face that isn't fully reconstructed does. Its bare levels, the dipole and the work may therefore be far from a real surface's.", "The joined cell has next to no gap in r²SCAN, so the offsets depend on how the states there are filled."]}, "run_times": ["structure search with the learned potential PET-MAD and D3 (155 atoms): 340 s on 16 vCPUs (AMD EPYC).", "r²SCAN+rVV10 potentials and edges of a bulk crystal in our DFT code, 2 runs (2 to 6 atoms): 5 to 13 s each on 16 vCPUs (AMD EPYC, Intel Xeon).", "HSE06 band edges of a bulk crystal in our DFT code, 2 runs (2 to 6 atoms): 19 to 21 s each on 16 vCPUs (AMD EPYC, Intel Xeon).", "r²SCAN+rVV10 relaxation of a slab in our DFT code, 5 runs (56 to 155 atoms): 49 to 518 s each on 16 vCPUs (AMD EPYC, Intel Xeon).", "r²SCAN+rVV10 single point of a slab in our DFT code, 2 runs (155 atoms): 195 to 609 s each on 60 vCPUs (AMD EPYC).", "r²SCAN+rVV10 single point of a slab in our DFT code, 3 runs (56 to 99 atoms): 51 to 163 s each on 16 vCPUs (AMD EPYC, Intel Xeon)."]}